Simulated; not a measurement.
{"material": "P-62m CaAgP(10-10) on I4/mmm Cs₂HgO₂(001)", "family": "junctions of semiconductors and insulators", "design": {"substrate": "Cs2HgO2", "film": "CaAgP", "fit": 1}, "method": "One abrupt interface between two stoichiometric slabs in vacuum, at 0 K, with the film strained to the substrate. Indices are on the axes of each space group's standard setting. Each crystal was relaxed beforehand in r²SCAN+rVV10 in VASP. The learned potential PET-MAD ranked its faces and endings, and with D3 chose the arrangement, and but for magnetic metals and some other magnets set the film's thinning and inner displacements and each slab's far face, which DFT holds as they are. r²SCAN+rVV10 in our DFT code (PAW, 480 eV, dipole correction) relaxed up to 6 Å on each side of the interface, and the same atoms of each slab alone, for up to three pairs of endings. The values are those of the pair with the highest work of separation less the cost of its two cuts, which is the potential's less what the bare slabs gain in DFT. Band edges are those of the unstrained bulk crystals in HSE06, plus any spin–orbit shift from r²SCAN in VASP, lined up by the atoms' potentials in each slab's middle, and followed to the interface along any field there.", "check_against_measurements": {"summary": "The valence offsets were compared with published measurements on 103 pairs, whatever face was measured, and the conduction offsets on 40, many of them derived from measured gaps. They were 0.91 and 0.93 eV off (root mean square). Half of the valence offsets were within 0.38 eV, but 19 missed by over 1 eV, and the worst by 3.9 eV. Sorted afterwards, those with a face that is said to be made neutral by a partly filled plane, or with a warning of a field, did no better than predicting no change, and those with a gap of over 6 eV were about 1.2 eV off. The work and the dipole are unchecked. About a fifth of the library was added after this comparison: most of its magnets, ordered alloys and semimetals, every crystal of over 24 atoms, and those with Pr, Nd or a noble gas.", "properties": {"valence offset": {"bar": "missed, with a mean error in a change of 0.92 eV, against a bar of 0.35 and 1.76 for predicting no change", "least_change_taken_as_resolved": "0.95 eV"}, "conduction offset": {"bar": "missed, with a mean error in a change of 0.70 eV, against a bar of 0.35 and 1.42 for predicting no change", "least_change_taken_as_resolved": "0.95 eV"}}}, "known_limit": "Our DFT code often warns that a k-mesh, which is shifted off Γ, lacks the crystal's symmetry. For 107 bulk crystals with that warning, the HSE06 gaps were within 0.1 eV of VASP's. Its effect on the slabs is untested.", "warnings": ["Nothing tests how far the two crystals would react in time, or whether this interface could be grown. Other faces, endings or oxygen contents can give very different values."], "caution": "Some of these results are doubtful; see the notes after them.", "substrate": {"formula": "Cs2HgO2", "space_group": "I4/mmm", "lattice_lengths_A": [4.358, 4.358, 14.579], "face": "(001)", "cells_in_the_ending": 1, "outer_planes_before_relaxing": "Cs, O at 0.4 Å, Hg at 2.4 Å", "on_the_relaxed_bare_face": "each element's outermost atom lies at a depth of 0.0 Å for Cs, 0.5 Å for O and 2.4 Å for Hg", "hse06_gap_eV": 3.41, "r2scan_rvv10_gap_without_spin_orbit_coupling_eV": 2.44, "spin_orbit_coupling_included": true, "bare_ionisation_energy_eV": 3.5, "bare_electron_affinity_eV": 0.09}, "film": {"formula": "CaAgP", "space_group": "P-62m", "lattice_lengths_A": [7.004, 7.004, 4.173], "face": "(10-10)", "cells_in_the_ending": 1, "outer_planes_before_relaxing": "CaAgP, Ag at 1.5 Å, P at 2.0 Å, Ca at 2.5 Å", "on_the_relaxed_bare_face": "each element's outermost atom lies at a depth of 0.0 Å for Ca, 0.1 Å for P and 0.2 Å for Ag", "note": "The lattice lengths are the unstrained crystal's, and the bare levels the strained film's.", "hse06_gap_eV": 0.14, "r2scan_rvv10_gap_without_spin_orbit_coupling_eV": 0.08, "spin_orbit_coupling_included": true, "bare_ionisation_energy_eV": 3.26, "bare_electron_affinity_eV": 3.12}, "fit": "3 cells of CaAgP(10-10) on 5 of Cs₂HgO₂(001), with [0001] along [010], in 94.9 Å² and 183 atoms; the film is strained by +4.4% and +3.7% in the plane and −2.5% along its normal", "values": {"valence_offset_eV": 3.31, "conduction_offset_eV": 0.04, "work_of_separation_J_per_m2": 0.72, "shortest_distance_across_A": 2.23, "interface_dipole_eV": 3.06, "alignment": "between types I and II, as the two conduction edges are nearly level"}, "standard_errors": {"valence_offset_eV": 0.22, "conduction_offset_eV": 0.22, "interface_dipole_eV": 0.27, "shortest_distance_across_A": 0.02}, "definitions": {"valence_offset_eV": "The film's valence edge less the substrate's.", "conduction_offset_eV": "The film's conduction edge less the substrate's.", "work_of_separation_J_per_m2": "The energy to part the interface into two relaxed slabs, with the film still strained.", "shortest_distance_across_A": "The shortest distance between an atom of the substrate and one of the film.", "interface_dipole_eV": "How far joining raises the film's levels against the substrate's, from where a common vacuum level puts them.", "standard_errors": "Rough allowances for tied endings, a field in a slab, charge in r²SCAN's bands or a semimetal's gap on the k-mesh. They aren't statistical, and leave out the method's own error."}, "search": ["the learned potential PET-MAD, with D3's dispersion, relaxed 30 placings of 3 pairs of endings, and has a work of separation of 0.82 J/m² for this one", "Cs₂HgO₂ ends, before relaxing and in one cell of its face, in Cs, O at 0.4 Å, Hg at 2.4 Å", "CaAgP ends, before relaxing and in one cell of its face, in CaAgP, Ag at 1.5 Å, P at 2.0 Å, Ca at 2.5 Å"], "other_endings": ["in the same DFT with CaAgP ending in Ca, P at 0.5 Å, Ag at 1.0 Å, CaAgP at 2.5 Å, which ranks 0.00 J/m² behind: valence offset +3.50 eV, conduction offset +0.24 eV, dipole +2.69 eV and work of separation 0.72 J/m², with a bare ionisation energy of 2.69 eV for CaAgP and Ca–O nearest across (its joined cell's furthest atom, of Ca, moved 0.96 Å; less sure, for a field in a slab and charge in r²SCAN's own bands)", "in the same DFT with CaAgP ending in Ag, P at 0.5 Å, Ca at 1.0 Å, Ca at 2.0 Å, which ranks 0.36 J/m² behind: valence offset +2.14 eV, conduction offset −1.12 eV, dipole +2.32 eV and work of separation 0.36 J/m², with a bare ionisation energy of 3.68 eV for CaAgP and Ag–O nearest across (its joined cell's furthest atom, of O, moved 0.68 Å)", "another pair of endings ties with the first, in this ranking or in the potential's alone, so its values could have come first"], "bonding": "shortest distance across 2.23 Å (Ca–O, the film's atom first); contacts within 1.17 times their covalent radii and 0.7 Å of both atoms' shortest: Ca–O 3.2 per nm² at 2.23–2.25 Å, Ag–Cs 6.3 per nm² at 3.11–3.99 Å, P–Cs 6.3 per nm² at 3.52–3.67 Å", "structure": {"cell_A": [[4.358, 0.0, 0.0], [0.0, 21.788, 0.0], [0.0, 0.0, 57.6]], "symbols": "Cs O Hg O Cs Cs O Hg O Cs Cs O Hg O Cs Cs O Hg O Cs Cs O Hg O Cs Cs O Hg O Cs Cs O Hg O Cs Cs O Hg O Cs Cs O Hg O Cs Cs O Hg O Cs Cs O Hg O Cs Cs O Hg O Cs Cs O Hg O Cs Cs O Hg O Cs Cs O Hg O Cs Ag P Ca Ca P Ag Ca Ag P Ag P Ca Ca P Ag Ca Ag P Ag P Ca Ca P Ag Ca Ag P Ag P Ca Ca P Ag Ca Ag P Ag P Ca Ca P Ag Ca Ag P Ag P Ca Ca P Ag Ca Ag P Ag P Ca Ca P Ag Ca Ag P Ag P Ca Ca P Ag Ca Ag P Ag P Ca Ca P Ag Ca Ag P Ag P Ca Ca P Ag Ca Ag P Ag P Ca Ca P Ag Ca Ag P Ag P Ca Ca P Ag Ca Ag P", "substrate_atoms": 75, "positions_from_the_learned_potential_A": [[2.18, 2.18, 6.94], [0.01, 4.37, 7.5], [0.0, 0.0, 9.46], [0.0, 0.0, 11.43], [2.18, 2.18, 11.85], [0.0, 0.0, 14.34], [2.18, 2.18, 14.76], [2.18, 2.18, 16.74], [2.18, 2.18, 18.72], [4.36, 4.36, 19.14], [2.18, 2.18, 21.63], [0.01, 4.32, 22.66], [0.02, 21.51, 24.41], [0.02, 21.24, 26.41], [2.2, 2.11, 26.28], [2.18, 6.54, 6.94], [0.01, 8.72, 7.5], [0.0, 4.36, 9.46], [0.0, 4.36, 11.43], [2.18, 6.54, 11.85], [0.0, 4.36, 14.34], [2.18, 6.54, 14.76], [2.18, 6.54, 16.74], [2.18, 6.54, 18.72], [4.36, 8.72, 19.14], [2.18, 6.54, 21.63], [4.35, 8.65, 21.79], [0.02, 4.69, 24.58], [0.03, 4.99, 26.57], [2.21, 7.27, 26.52], [2.18, 10.9, 6.94], [0.01, 13.08, 7.5], [0.0, 8.72, 9.46], [0.0, 8.72, 11.43], [2.18, 10.89, 11.85], [0.0, 8.72, 14.34], [2.18, 10.89, 14.76], [2.18, 10.89, 16.74], [2.18, 10.89, 18.72], [4.36, 13.07, 19.14], [2.18, 10.89, 21.63], [0.0, 13.1, 22.54], [0.01, 8.8, 23.74], [0.03, 9.02, 25.67], [2.21, 10.83, 26.25], [2.18, 15.26, 6.94], [0.01, 17.44, 7.5], [0.0, 13.08, 9.46], [0.0, 13.07, 11.43], [2.18, 15.25, 11.85], [0.0, 13.07, 14.34], [2.18, 15.25, 14.76], [2.18, 15.25, 16.74], [2.18, 15.25, 18.72], [4.36, 17.43, 19.14], [2.18, 15.25, 21.63], [4.35, 17.45, 21.81], [0.02, 13.1, 24.49], [0.03, 13.07, 26.51], [2.2, 15.39, 26.37], [2.18, 19.62, 6.94], [0.01, 0.01, 7.5], [0.0, 17.44, 9.46], [0.0, 17.43, 11.43], [2.18, 19.61, 11.85], [0.0, 17.43, 14.34], [2.18, 19.61, 14.76], [2.18, 19.61, 16.74], [2.18, 19.61, 18.72], [4.36, 21.79, 19.14], [2.18, 19.61, 21.63], [0.01, 0.03, 22.48], [0.01, 17.37, 23.76], [0.03, 17.28, 25.7], [2.2, 19.03, 26.3], [2.22, 0.35, 50.66], [2.22, 19.68, 50.48], [0.04, 17.84, 50.2], [0.04, 21.13, 48.98], [2.22, 16.26, 48.59], [2.22, 18.93, 48.02], [0.04, 16.85, 46.62], [2.22, 21.67, 46.59], [0.04, 19.77, 46.51], [2.22, 18.95, 45.12], [2.22, 1.69, 44.63], [0.04, 21.36, 44.15], [0.04, 17.72, 43.13], [2.22, 19.85, 42.65], [2.22, 0.8, 42.16], [0.04, 20.48, 40.69], [2.22, 18.03, 40.68], [0.04, 16.18, 40.68], [2.22, 0.8, 39.21], [2.22, 19.85, 38.72], [0.04, 17.73, 38.24], [0.04, 21.36, 37.22], [2.22, 16.22, 36.74], [2.22, 18.95, 36.25], [0.04, 16.85, 34.77], [2.22, 21.66, 34.77], [0.04, 19.81, 34.77], [2.22, 18.99, 33.3], [2.22, 1.68, 32.88], [0.04, 21.37, 32.27], [0.04, 17.77, 31.4], [2.22, 19.94, 30.61], [2.21, 0.76, 30.39], [0.03, 20.96, 28.57], [2.22, 17.75, 29.29], [0.04, 1.92, 29.11], [2.22, 14.88, 50.66], [2.22, 12.42, 50.48], [0.04, 10.58, 50.2], [0.04, 13.87, 48.98], [2.22, 8.99, 48.59], [2.22, 11.67, 48.02], [0.04, 9.59, 46.62], [2.22, 14.41, 46.59], [0.04, 12.51, 46.51], [2.22, 11.69, 45.12], [2.22, 16.21, 44.63], [0.04, 14.1, 44.15], [0.04, 10.46, 43.13], [2.22, 12.58, 42.65], [2.22, 15.32, 42.16], [0.04, 13.22, 40.69], [2.22, 10.77, 40.68], [0.04, 8.91, 40.68], [2.22, 15.32, 39.21], [2.22, 12.58, 38.72], [0.04, 10.46, 38.24], [0.04, 14.09, 37.22], [2.22, 8.95, 36.74], [2.22, 11.69, 36.25], [0.04, 9.58, 34.77], [2.22, 14.4, 34.77], [0.04, 12.55, 34.77], [2.22, 11.71, 33.3], [2.22, 16.23, 32.86], [0.04, 14.12, 32.24], [0.05, 10.42, 31.42], [2.21, 12.54, 30.69], [2.22, 15.21, 30.36], [0.03, 13.25, 28.68], [2.23, 10.35, 29.34], [0.04, 16.13, 29.13], [2.22, 7.61, 50.66], [2.22, 5.15, 50.48], [0.04, 3.32, 50.2], [0.04, 6.61, 48.98], [2.22, 1.73, 48.59], [2.22, 4.41, 48.02], [0.04, 2.32, 46.62], [2.22, 7.15, 46.59], [0.04, 5.25, 46.51], [2.22, 4.43, 45.12], [2.22, 8.95, 44.63], [0.04, 6.83, 44.15], [0.04, 3.2, 43.13], [2.22, 5.32, 42.65], [2.22, 8.06, 42.16], [0.04, 5.95, 40.69], [2.22, 3.51, 40.68], [0.04, 1.65, 40.68], [2.22, 8.06, 39.21], [2.22, 5.32, 38.72], [0.04, 3.2, 38.24], [0.04, 6.83, 37.22], [2.22, 1.69, 36.74], [2.22, 4.43, 36.25], [0.04, 2.32, 34.77], [2.22, 7.14, 34.77], [0.04, 5.28, 34.77], [2.22, 4.5, 33.37], [2.22, 8.95, 32.88], [0.04, 6.9, 32.24], [0.04, 3.26, 31.56], [2.21, 5.32, 30.84], [2.22, 7.83, 30.33], [0.03, 5.48, 28.68], [2.22, 3.29, 29.39], [0.04, 8.7, 29.14]], "relaxed_positions_A": [[2.18, 2.18, 6.94], [0.01, 4.37, 7.5], [0.0, 0.0, 9.46], [0.0, 0.0, 11.43], [2.18, 2.18, 11.85], [0.0, 0.0, 14.34], [2.18, 2.18, 14.76], [2.18, 2.18, 16.74], [2.18, 2.18, 18.72], [4.36, 4.36, 19.14], [2.18, 2.18, 21.63], [0.01, 4.35, 22.61], [0.01, 21.48, 24.37], [0.02, 21.2, 26.34], [2.2, 2.09, 26.29], [2.18, 6.54, 6.94], [0.01, 8.72, 7.5], [0.0, 4.36, 9.46], [0.0, 4.36, 11.43], [2.18, 6.54, 11.85], [0.0, 4.36, 14.34], [2.18, 6.54, 14.76], [2.18, 6.54, 16.74], [2.18, 6.54, 18.72], [4.36, 8.72, 19.14], [2.18, 6.54, 21.63], [4.35, 8.64, 21.74], [0.02, 4.71, 24.55], [0.03, 5.03, 26.52], [2.21, 7.29, 26.48], [2.18, 10.9, 6.94], [0.01, 13.08, 7.5], [0.0, 8.72, 9.46], [0.0, 8.72, 11.43], [2.18, 10.89, 11.85], [0.0, 8.72, 14.34], [2.18, 10.89, 14.76], [2.18, 10.89, 16.74], [2.18, 10.89, 18.72], [4.36, 13.07, 19.14], [2.18, 10.89, 21.63], [0.0, 13.09, 22.48], [0.01, 8.82, 23.69], [0.03, 9.07, 25.6], [2.2, 10.87, 26.23], [2.18, 15.26, 6.94], [0.01, 17.44, 7.5], [0.0, 13.08, 9.46], [0.0, 13.07, 11.43], [2.18, 15.25, 11.85], [0.0, 13.07, 14.34], [2.18, 15.25, 14.76], [2.18, 15.25, 16.74], [2.18, 15.25, 18.72], [4.36, 17.43, 19.14], [2.18, 15.25, 21.63], [4.35, 17.46, 21.76], [0.02, 13.11, 24.44], [0.03, 13.08, 26.45], [2.21, 15.37, 26.37], [2.18, 19.62, 6.94], [0.01, 0.01, 7.5], [0.0, 17.44, 9.46], [0.0, 17.43, 11.43], [2.18, 19.61, 11.85], [0.0, 17.43, 14.34], [2.18, 19.61, 14.76], [2.18, 19.61, 16.74], [2.18, 19.61, 18.72], [4.36, 21.79, 19.14], [2.18, 19.61, 21.63], [0.0, -0.0, 22.43], [0.01, 17.38, 23.71], [0.03, 17.29, 25.64], [2.2, 19.03, 26.31], [2.21, 0.36, 50.66], [2.21, 19.69, 50.49], [0.04, 17.86, 50.2], [0.03, 21.15, 48.98], [2.21, 16.27, 48.6], [2.21, 18.95, 48.02], [0.03, 16.86, 46.63], [2.21, 21.69, 46.59], [0.04, 19.78, 46.51], [2.21, 18.97, 45.13], [2.22, 1.7, 44.64], [0.04, 21.37, 44.16], [0.04, 17.74, 43.13], [2.21, 19.86, 42.66], [2.22, 0.81, 42.16], [0.04, 20.49, 40.69], [2.21, 18.04, 40.69], [0.04, 16.19, 40.69], [2.21, 0.81, 39.22], [2.22, 19.86, 38.72], [0.04, 17.74, 38.24], [0.04, 21.37, 37.22], [2.21, 16.23, 36.74], [2.22, 18.97, 36.25], [0.04, 16.86, 34.78], [2.21, 21.68, 34.78], [0.04, 19.82, 34.78], [2.21, 18.98, 33.32], [2.21, 1.67, 32.86], [0.03, 21.37, 32.27], [0.04, 17.78, 31.35], [2.21, 19.94, 30.59], [2.21, 0.75, 30.38], [0.03, 20.96, 28.58], [2.22, 17.71, 29.25], [0.03, 1.91, 29.05], [2.21, 14.89, 50.66], [2.21, 12.43, 50.49], [0.04, 10.6, 50.2], [0.03, 13.88, 48.98], [2.21, 9.01, 48.6], [2.21, 11.68, 48.02], [0.03, 9.6, 46.63], [2.21, 14.42, 46.59], [0.04, 12.52, 46.51], [2.21, 11.7, 45.13], [2.22, 16.23, 44.64], [0.04, 14.11, 44.16], [0.04, 10.48, 43.13], [2.21, 12.6, 42.66], [2.22, 15.34, 42.16], [0.04, 13.23, 40.69], [2.21, 10.78, 40.69], [0.04, 8.93, 40.69], [2.21, 15.34, 39.22], [2.22, 12.6, 38.72], [0.04, 10.48, 38.24], [0.04, 14.11, 37.22], [2.21, 8.97, 36.74], [2.22, 11.71, 36.25], [0.04, 9.6, 34.78], [2.21, 14.41, 34.78], [0.04, 12.56, 34.78], [2.22, 11.71, 33.3], [2.21, 16.23, 32.83], [0.04, 14.11, 32.26], [0.04, 10.42, 31.36], [2.21, 12.55, 30.67], [2.21, 15.18, 30.36], [0.03, 13.25, 28.67], [2.22, 10.35, 29.3], [0.03, 16.13, 29.07], [2.21, 7.63, 50.66], [2.21, 5.17, 50.49], [0.04, 3.33, 50.2], [0.03, 6.62, 48.98], [2.21, 1.75, 48.6], [2.21, 4.42, 48.02], [0.03, 2.34, 46.63], [2.21, 7.16, 46.59], [0.04, 5.26, 46.51], [2.21, 4.44, 45.13], [2.22, 8.96, 44.64], [0.04, 6.85, 44.16], [0.04, 3.21, 43.13], [2.21, 5.34, 42.66], [2.22, 8.07, 42.16], [0.04, 5.97, 40.69], [2.21, 3.52, 40.69], [0.04, 1.67, 40.69], [2.21, 8.07, 39.22], [2.22, 5.33, 38.72], [0.04, 3.22, 38.24], [0.04, 6.84, 37.22], [2.21, 1.7, 36.74], [2.22, 4.44, 36.25], [0.04, 2.33, 34.78], [2.21, 7.15, 34.78], [0.04, 5.3, 34.78], [2.21, 4.5, 33.37], [2.22, 8.96, 32.85], [0.04, 6.88, 32.26], [0.03, 3.25, 31.52], [2.21, 5.33, 30.82], [2.21, 7.83, 30.34], [0.03, 5.55, 28.69], [2.21, 3.29, 29.37], [0.04, 8.69, 29.08]], "largest_force_eV_per_A": 0.017}, "notes_on_the_results": {"warnings": ["The slab of Cs₂HgO₂ carries a field, by which its levels are put 0.37 eV lower at the interface than in its middle. The values are less sure for that.", "In the slab of CaAgP, the elements' potentials have shifted from the bulk's by amounts that differ by 0.42 eV, and their mean places its edges.", "In r²SCAN's narrower gaps the two crystals' bands overlap, so charge that passes between them may make the offsets too small."]}, "run_times": ["structure search with the learned potential PET-MAD and D3 (183 atoms): 359 s on 16 vCPUs (AMD EPYC).", "r²SCAN+rVV10 potentials and edges of a bulk crystal in our DFT code, 2 runs (5 to 9 atoms): 7 s each on 16 vCPUs (AMD EPYC).", "HSE06 band edges of a bulk crystal in our DFT code, 2 runs (5 to 9 atoms): 9 to 11 s each on 16 vCPUs (AMD EPYC).", "r²SCAN+rVV10 relaxation of a slab in our DFT code, 2 runs (183 atoms): 1,711 to 5,946 s each on 60 vCPUs (AMD EPYC).", "r²SCAN+rVV10 single point of a slab in our DFT code, 2 runs (183 atoms): 890 to 1,802 s each on 60 vCPUs (AMD EPYC, Intel Xeon).", "r²SCAN+rVV10 relaxation of a slab in our DFT code, 5 runs (75 to 183 atoms): 178 to 998 s each on 16 vCPUs (AMD EPYC, Intel Xeon).", "r²SCAN+rVV10 single point of a slab in our DFT code, 4 runs (75 to 108 atoms): 71 to 341 s each on 16 vCPUs (AMD EPYC, Intel Xeon).", "r²SCAN+rVV10 single point of a slab in our DFT code (183 atoms): 246 s on 60 vCPUs (AMD EPYC).", "r²SCAN+rVV10 relaxation of a slab in our DFT code, with no result as it stopped with an error, 4 runs: 474 to 1,453 s each on 16 vCPUs (AMD EPYC, Intel Xeon)."]}